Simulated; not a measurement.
{"material": "Fm-3m LaSb(100) on F-43m BeTe(100)", "family": "metals on semiconductors and insulators", "design": {"substrate": "BeTe", "film": "LaSb", "fit": 1}, "method": "One abrupt interface between two stoichiometric slabs in vacuum, at 0 K, with the film strained to the substrate. Indices are on the axes of each space group's standard setting. Each crystal was relaxed beforehand in r²SCAN+rVV10 in VASP. The learned potential PET-MAD ranked its faces and endings, and with D3 chose the arrangement, and but for magnetic metals and some other magnets set the film's thinning and inner displacements and each slab's far face, which DFT holds as they are. r²SCAN+rVV10 in our DFT code (PAW, 480 eV, dipole correction) relaxed up to 6 Å on each side of the interface, and the same atoms of each slab alone, for up to three pairs of endings. The values are those of the pair with the highest work of separation less the cost of its two cuts, which is the potential's less what the bare slabs gain in DFT. Band edges are those of the unstrained bulk crystals in HSE06, plus any spin–orbit shift from r²SCAN in VASP, lined up by the atoms' potentials in each slab's middle, and followed to the interface along any field there.", "check_against_measurements": {"summary": "The barriers were compared with published measurements on 249 pairs, whatever face was measured and with a pair's two barriers related by its measured gap, and were 0.45 eV off for electrons and 0.53 for holes (root mean square), with the largest misses on wide gaps. Their differences between two substrates under one metal beat predicting none, though for electrons only narrowly without the gaps of over 5 eV, but those between two metals on one substrate didn't: they were 0.44 eV off against 0.38, though 70% of those measured at 0.2 eV or more had the right sign. The works were compared with those of 62 pairs, mostly from liquid drops on ceramics or glass and then raised by 28% (the median by which the solid metals' calculated surface energies exceed their liquids' measured surface tensions), and were 0.76 J/m² too high on average, most of all on nitrides, SiC and diamond, and their differences were worse than predicting none (1.04 against 0.54 J/m²). The dipole is unchecked. Where two metals' barriers were calculated to differ by 0.65 eV or more, the measured difference was typically a third of that, so a ranking of metals is the calculation's, and may not hold in real contacts. The 25 electron barriers that were calculated at 0.6 eV or less, with 1.5 eV or more for holes, were 0.5 eV too low on average. About a fifth of the library was added after this comparison: most of its magnets, ordered alloys and semimetals, every crystal of over 24 atoms, and those with Pr, Nd or a noble gas. Eleven electron barriers with those metals, seven of them Cr's, were then 0.77 eV off, or 0.43 without Cr on BN, which was 2.2 eV too low. Three more were stopped unfinished.", "properties": {"electron barrier": {"bar": "missed, with an error in a change of substrate of 0.63 eV, against a bar of 0.40 and 1.31 for predicting no change", "least_change_taken_as_resolved": "0.65 eV"}, "hole barrier": {"bar": "missed, with an error in a change of substrate of 0.80 eV, against a bar of 0.40 and 1.71 for predicting no change", "least_change_taken_as_resolved": "0.8 eV"}}, "failed": {"a barrier's change between two metals on one substrate": "an error of 0.44 eV, against a bar of 0.40 and 0.38 for predicting no change", "work of separation": "an error in a change of 1.04 J/m², against a bar of 0.45 and 0.54 for predicting no change"}}, "known_limit": "Against measurements of liquid metals on crystals with a gap, this method's works of separation did worse than predicting no change. They are those of ideal, clean faces, and can be many times the measured ones, above all on diamond, SiC and nitrides. Our DFT code often warns that a k-mesh, which is shifted off Γ, lacks the crystal's symmetry. For 107 bulk crystals with that warning, the HSE06 gaps were within 0.1 eV of VASP's. Its effect on the slabs is untested.", "warnings": ["Nothing tests how far the two crystals would react in time, or whether this interface could be grown. Other faces, endings or oxygen contents can give very different values."], "caution": "Some of these results are doubtful; see the notes after them.", "substrate": {"formula": "BeTe", "space_group": "F-43m", "lattice_lengths_A": [5.645, 5.645, 5.645], "face": "(100)", "cells_in_the_ending": 2, "outer_planes_before_relaxing": "Be, Te₂ at 1.4 Å, Be₂ at 2.8 Å", "on_the_relaxed_bare_face": "each element's outermost atom lies at a depth of 0.0 Å for Be and 0.1 Å for Te", "hse06_gap_eV": 2.38, "r2scan_rvv10_gap_without_spin_orbit_coupling_eV": 2.3, "spin_orbit_coupling_included": true, "bare_ionisation_energy_eV": 5.62, "bare_electron_affinity_eV": 3.23}, "film": {"formula": "LaSb", "space_group": "Fm-3m", "lattice_lengths_A": [6.539, 6.539, 6.539], "face": "(100)", "cells_in_the_ending": 1, "outer_planes_before_relaxing": "LaSb, LaSb at 3.3 Å", "on_the_relaxed_bare_face": "each element's outermost atom lies at a depth of 0.0 Å for Sb and 0.1 Å for La", "note": "The lattice lengths are the unstrained crystal's, and the bare levels the strained film's.", "bare_work_function_eV": 3.77}, "fit": "8 cells of LaSb(100) on 10 of BeTe(100), with [010] along [02-1], in 159.3 Å² and 204 atoms; the film is strained by −3.5% and −3.5% in the plane and +0.6% along its normal", "values": {"electron_barrier_eV": 1.52, "hole_barrier_eV": 0.86, "work_of_separation_J_per_m2": 0.76, "shortest_distance_across_A": 2.39, "interface_dipole_eV": -0.98}, "standard_errors": {}, "definitions": {"electron_barrier_eV": "The substrate's conduction edge less the Fermi level.", "hole_barrier_eV": "The Fermi level less the substrate's valence edge.", "work_of_separation_J_per_m2": "The energy to part the interface into two relaxed slabs, with the film still strained.", "shortest_distance_across_A": "The shortest distance between an atom of the substrate and one of the film.", "interface_dipole_eV": "How far joining raises the film's levels against the substrate's, from where a common vacuum level puts them."}, "search": ["the learned potential PET-MAD, with D3's dispersion, relaxed 32 placings of 2 pairs of endings, and has a work of separation of 0.81 J/m² for this one", "BeTe(100) is made neutral by a partly filled outer plane, and ends, before relaxing and in 2 cells of its face, in Be, Te₂ at 1.4 Å, Be₂ at 2.8 Å", "LaSb ends, before relaxing and in one cell of its face, in LaSb, LaSb at 3.3 Å"], "other_endings": ["in the same DFT with BeTe ending in Te, Be₂ at 1.4 Å, Te₂ at 2.8 Å, which ranks 0.58 J/m² behind: electron barrier 0.67 eV, hole barrier 1.72 eV, dipole −0.91 eV and work of separation 0.26 J/m², with a bare ionisation energy of 6.40 eV for BeTe and La–Te nearest across (its joined cell's furthest atom, of Be, moved 0.65 Å)"], "bonding": "shortest distance across 2.39 Å (Sb–Be, the film's atom first); contacts within 1.17 times their covalent radii and 0.7 Å of both atoms' shortest: Sb–Be 3.1 per nm² at 2.39–2.61 Å, La–Be 0.6 per nm² at 3.02 Å, La–Te 8.8 per nm² at 3.33–4.01 Å", "structure": {"cell_A": [[-3.992, 11.975, 0.0], [-11.975, -3.992, 0.0], [0.0, 0.0, 43.2]], "symbols": "Be Te Te Be Be Te Te Be Be Te Te Be Be Te Te Be Be Te Te Be Be Te Te Be Be Te Te Be Be Te Te Be Be Te Te Be Be Te Te Be Be Te Te Be Be Te Te Be Be Te Te Be Be Te Te Be Be Te Te Be Be Te Te Be Be Te Te Be Be Te Te Be Be Te Te Be Be Te Te Be Be Te Te Be Be Te Te Be Be Te Te Be Be Te Te Be Be Te Te Be Be Te Te Be Be Te Te Be Be Te Te Be Be Te Te Be Be Te Te Be Be Te Te Be Be Te Te Be Be Te Te Be Be Te Te Be Be Te Te Be La Sb La Sb La Sb La Sb La Sb La Sb La Sb La Sb La Sb La Sb La Sb La Sb La Sb La Sb La Sb La Sb La Sb La Sb La Sb La Sb La Sb La Sb La Sb La Sb La Sb La Sb La Sb La Sb La Sb La Sb La Sb La Sb", "substrate_atoms": 140, "positions_from_the_learned_potential_A": [[-9.9, 5.99, 6.8], [-9.97, 3.79, 6.56], [-5.99, 4.19, 6.56], [-11.97, 4.0, 8.02], [-7.98, 3.98, 8.02], [-8.0, 5.99, 9.47], [-7.97, 2.0, 9.48], [-9.98, 5.99, 10.88], [-9.98, 2.0, 10.88], [-9.98, 3.99, 12.29], [-5.99, 3.99, 12.29], [-7.98, 0.0, 13.7], [-7.98, 3.99, 13.7], [-7.98, 5.99, 15.11], [-7.98, 2.0, 15.11], [-9.98, 5.99, 16.52], [-9.98, 2.0, 16.52], [-9.98, 3.99, 17.93], [-5.99, 3.99, 17.93], [-7.97, -0.0, 19.33], [-7.98, 4.02, 19.31], [-8.01, 6.02, 20.71], [-7.95, 2.02, 20.69], [-5.99, 2.05, 22.13], [-9.95, 1.94, 22.02], [-10.13, 3.9, 23.42], [-6.04, 4.11, 23.55], [-8.18, 4.38, 24.57], [-9.9, -2.0, 6.8], [-13.97, 7.78, 6.56], [-9.98, 8.18, 6.56], [-11.97, -3.98, 8.02], [-11.97, 7.98, 8.02], [-8.0, -1.99, 9.47], [-11.96, 5.99, 9.48], [-9.98, -2.0, 10.88], [-13.97, 5.99, 10.88], [-13.97, 7.98, 12.29], [-9.98, 7.98, 12.29], [-11.97, 3.99, 13.7], [-11.97, 7.98, 13.7], [-7.98, -2.0, 15.11], [-11.97, 5.99, 15.11], [-9.98, -2.0, 16.52], [-13.97, 5.99, 16.52], [-13.97, 7.98, 17.93], [-9.98, 7.98, 17.93], [-11.98, 3.99, 19.33], [-11.97, 8.0, 19.31], [-7.95, -2.01, 20.74], [-12.0, 6.01, 20.7], [-10.02, 6.0, 22.11], [-14.0, 6.04, 22.09], [-14.14, 8.03, 23.56], [-9.98, 7.92, 23.63], [-12.11, 7.6, 24.68], [-13.89, 2.0, 6.8], [-1.99, 3.79, 6.56], [-9.98, 0.2, 6.56], [-3.99, 4.0, 8.02], [-11.97, -0.01, 8.02], [-11.99, 2.0, 9.47], [-11.96, -2.0, 9.48], [-2.0, 5.99, 10.88], [-2.0, 2.0, 10.88], [-2.0, 3.99, 12.29], [-9.98, 0.0, 12.29], [-11.97, -3.99, 13.7], [-11.97, 0.0, 13.7], [-11.97, 2.0, 15.11], [-11.97, -2.0, 15.11], [-2.0, 5.99, 16.52], [-2.0, 2.0, 16.52], [-2.0, 3.99, 17.93], [-9.98, 0.0, 17.93], [-4.0, 11.96, 19.34], [-11.99, -0.03, 19.31], [-11.97, 1.96, 20.69], [-11.99, -2.01, 20.74], [-9.96, -2.01, 22.07], [-1.94, 1.97, 22.24], [-1.93, 4.01, 23.63], [-9.76, -0.05, 23.48], [-11.74, 0.19, 24.66], [-5.91, 9.98, 6.8], [-5.98, 7.78, 6.56], [-13.97, 4.19, 6.56], [-7.98, 7.99, 8.02], [-3.99, 7.98, 8.02], [-4.01, 9.98, 9.47], [-3.98, 5.99, 9.48], [-5.99, 9.98, 10.88], [-5.99, 5.99, 10.88], [-5.99, 7.98, 12.29], [-13.97, 3.99, 12.29], [-3.99, 3.99, 13.7], [-3.99, 7.98, 13.7], [-3.99, 9.98, 15.11], [-3.99, 5.99, 15.11], [-5.99, 9.98, 16.52], [-5.99, 5.99, 16.52], [-5.99, 7.98, 17.93], [-13.97, 3.99, 17.93], [-3.98, 3.98, 19.32], [-3.99, 7.99, 19.34], [-4.07, 9.98, 20.79], [-3.95, 5.97, 20.72], [-13.93, 1.99, 22.14], [-5.98, 6.01, 22.04], [-5.88, 7.83, 23.66], [-13.78, 4.07, 23.49], [-3.72, 7.23, 24.53], [-5.91, 2.0, 6.8], [-5.98, -0.2, 6.56], [-1.99, 0.2, 6.56], [-7.98, 0.01, 8.02], [-3.99, -0.01, 8.02], [-4.01, 2.0, 9.47], [-7.97, 9.98, 9.48], [-5.99, 2.0, 10.88], [-9.98, 9.98, 10.88], [-5.99, 0.0, 12.29], [-2.0, 0.0, 12.29], [-7.98, 7.98, 13.7], [-3.99, 0.0, 13.7], [-3.99, 2.0, 15.11], [-7.98, 9.98, 15.11], [-5.99, 2.0, 16.52], [-9.98, 9.98, 16.52], [-5.99, 0.0, 17.93], [-2.0, 0.0, 17.93], [-7.99, 8.01, 19.33], [-3.99, -0.0, 19.37], [-3.95, 2.02, 20.78], [-8.02, 9.96, 20.82], [-6.06, 9.97, 22.26], [-6.02, -2.0, 22.24], [-6.06, 0.11, 23.59], [-2.1, -0.03, 23.76], [-4.16, 1.13, 24.49], [-8.88, 4.61, 36.5], [-11.87, 3.61, 36.64], [-11.87, 3.6, 33.32], [-8.88, 4.6, 33.31], [-8.86, 4.57, 30.05], [-11.88, 3.63, 29.96], [-11.89, 3.73, 26.24], [-8.77, 4.5, 26.85], [-6.88, -1.38, 36.5], [-9.88, -2.38, 36.64], [-9.88, -2.38, 33.32], [-6.89, -1.38, 33.31], [-6.9, -1.38, 30.06], [-9.89, -2.35, 30.03], [-9.93, -2.3, 26.69], [-6.92, -1.46, 26.88], [-4.89, 2.61, 36.5], [-7.88, 1.61, 36.64], [-7.88, 1.61, 33.32], [-4.89, 2.61, 33.31], [-4.92, 2.57, 29.99], [-7.9, 1.59, 29.97], [-7.89, 1.38, 26.07], [-4.86, 2.43, 26.58], [-2.89, 6.6, 36.5], [-5.89, 5.61, 36.64], [-5.89, 5.6, 33.32], [-2.89, 6.6, 33.31], [-2.9, 6.66, 30.03], [-5.87, 5.57, 29.97], [-5.87, 5.65, 26.5], [-3.0, 6.81, 26.77], [-6.88, 8.6, 36.5], [-9.88, 7.6, 36.64], [-9.88, 7.59, 33.32], [-6.89, 8.59, 33.31], [-6.83, 8.58, 30.1], [-9.86, 7.59, 30.11], [-9.74, 7.62, 26.88], [-6.76, 8.66, 26.95], [-0.9, 0.62, 36.5], [-3.89, -0.38, 36.64], [-3.89, -0.39, 33.32], [-0.9, 0.61, 33.31], [-0.89, 0.62, 30.12], [-3.89, -0.4, 30.13], [-3.85, -0.49, 26.95], [-0.88, 0.78, 27.01], [-10.87, 0.62, 36.5], [-1.9, 3.61, 36.64], [-1.89, 3.6, 33.32], [-10.88, 0.61, 33.31], [-10.89, 0.65, 30.07], [-1.94, 3.64, 30.1], [-2.0, 3.69, 26.89], [-11.01, 0.75, 26.86], [-12.87, 6.6, 36.5], [-3.89, 9.6, 36.64], [-3.89, 9.59, 33.32], [-12.87, 6.6, 33.31], [-12.87, 6.61, 30.04], [-3.87, 9.63, 30.04], [-3.97, 9.96, 25.95], [-12.81, 6.67, 26.8]], "relaxed_positions_A": [[-9.9, 5.99, 6.8], [-9.97, 3.79, 6.56], [-5.99, 4.19, 6.56], [-11.97, 4.0, 8.02], [-7.98, 3.98, 8.02], [-8.0, 5.99, 9.47], [-7.97, 2.0, 9.48], [-9.98, 5.99, 10.88], [-9.98, 2.0, 10.88], [-9.98, 3.99, 12.29], [-5.99, 3.99, 12.29], [-7.98, 0.0, 13.7], [-7.98, 3.99, 13.7], [-7.98, 5.99, 15.11], [-7.98, 2.0, 15.11], [-9.98, 5.99, 16.52], [-9.98, 2.0, 16.52], [-9.98, 3.99, 17.93], [-5.99, 3.99, 17.93], [-7.97, -0.01, 19.33], [-7.98, 4.02, 19.32], [-8.01, 6.02, 20.72], [-7.96, 2.02, 20.7], [-6.01, 2.06, 22.13], [-9.95, 1.94, 22.05], [-10.13, 3.92, 23.44], [-6.01, 4.12, 23.55], [-8.16, 4.38, 24.56], [-9.9, -2.0, 6.8], [-13.97, 7.78, 6.56], [-9.98, 8.18, 6.56], [-11.97, -3.98, 8.02], [-11.97, 7.98, 8.02], [-8.0, -1.99, 9.47], [-11.96, 5.99, 9.48], [-9.98, -2.0, 10.88], [-13.97, 5.99, 10.88], [-13.97, 7.98, 12.29], [-9.98, 7.98, 12.29], [-11.97, 3.99, 13.7], [-11.97, 7.98, 13.7], [-7.98, -2.0, 15.11], [-11.97, 5.99, 15.11], [-9.98, -2.0, 16.52], [-13.97, 5.99, 16.52], [-13.97, 7.98, 17.93], [-9.98, 7.98, 17.93], [-11.98, 4.0, 19.34], [-11.97, 7.99, 19.32], [-7.95, -2.01, 20.74], [-12.0, 6.02, 20.72], [-10.02, 6.01, 22.13], [-13.99, 6.05, 22.13], [-14.15, 8.05, 23.61], [-9.96, 7.93, 23.65], [-12.09, 7.67, 24.69], [-13.89, 2.0, 6.8], [-1.99, 3.79, 6.56], [-9.98, 0.2, 6.56], [-3.99, 4.0, 8.02], [-11.97, -0.01, 8.02], [-11.99, 2.0, 9.47], [-11.96, -2.0, 9.48], [-2.0, 5.99, 10.88], [-2.0, 2.0, 10.88], [-2.0, 3.99, 12.29], [-9.98, 0.0, 12.29], [-11.97, -3.99, 13.7], [-11.97, 0.0, 13.7], [-11.97, 2.0, 15.11], [-11.97, -2.0, 15.11], [-2.0, 5.99, 16.52], [-2.0, 2.0, 16.52], [-2.0, 3.99, 17.93], [-9.98, 0.0, 17.93], [-4.0, 11.96, 19.35], [-11.99, -0.02, 19.32], [-11.97, 1.97, 20.71], [-11.98, -2.01, 20.75], [-9.96, -2.02, 22.09], [-1.94, 1.97, 22.24], [-1.94, 4.0, 23.65], [-9.76, -0.05, 23.49], [-11.76, 0.15, 24.66], [-5.91, 9.98, 6.8], [-5.98, 7.78, 6.56], [-13.97, 4.19, 6.56], [-7.98, 7.99, 8.02], [-3.99, 7.98, 8.02], [-4.01, 9.98, 9.47], [-3.98, 5.99, 9.48], [-5.99, 9.98, 10.88], [-5.99, 5.99, 10.88], [-5.99, 7.98, 12.29], [-13.97, 3.99, 12.29], [-3.99, 3.99, 13.7], [-3.99, 7.98, 13.7], [-3.99, 9.98, 15.11], [-3.99, 5.99, 15.11], [-5.99, 9.98, 16.52], [-5.99, 5.99, 16.52], [-5.99, 7.98, 17.93], [-13.97, 3.99, 17.93], [-3.98, 3.98, 19.33], [-3.99, 8.0, 19.35], [-4.05, 9.99, 20.8], [-3.95, 5.97, 20.73], [-13.93, 1.99, 22.16], [-5.98, 6.01, 22.04], [-5.93, 7.84, 23.64], [-13.8, 4.06, 23.53], [-3.78, 7.24, 24.51], [-5.91, 2.0, 6.8], [-5.98, -0.2, 6.56], [-1.99, 0.2, 6.56], [-7.98, 0.01, 8.02], [-3.99, -0.01, 8.02], [-4.01, 2.0, 9.47], [-7.97, 9.98, 9.48], [-5.99, 2.0, 10.88], [-9.98, 9.98, 10.88], [-5.99, 0.0, 12.29], [-2.0, 0.0, 12.29], [-7.98, 7.98, 13.7], [-3.99, 0.0, 13.7], [-3.99, 2.0, 15.11], [-7.98, 9.98, 15.11], [-5.99, 2.0, 16.52], [-9.98, 9.98, 16.52], [-5.99, 0.0, 17.93], [-2.0, 0.0, 17.93], [-8.0, 8.0, 19.33], [-3.99, -0.0, 19.38], [-3.96, 2.02, 20.79], [-8.01, 9.96, 20.8], [-6.06, 9.97, 22.25], [-6.01, -2.0, 22.24], [-6.07, 0.12, 23.59], [-2.1, -0.03, 23.74], [-4.14, 1.14, 24.46], [-8.87, 4.61, 36.57], [-11.87, 3.62, 36.71], [-11.87, 3.61, 33.39], [-8.88, 4.61, 33.38], [-8.85, 4.56, 30.1], [-11.87, 3.63, 29.96], [-11.89, 3.71, 26.33], [-8.78, 4.48, 26.86], [-6.88, -1.37, 36.57], [-9.87, -2.37, 36.71], [-9.87, -2.38, 33.39], [-6.88, -1.38, 33.38], [-6.89, -1.39, 30.1], [-9.88, -2.36, 30.08], [-9.93, -2.32, 26.79], [-6.91, -1.52, 26.89], [-4.88, 2.62, 36.57], [-7.88, 1.62, 36.71], [-7.87, 1.61, 33.39], [-4.88, 2.61, 33.38], [-4.91, 2.57, 30.03], [-7.89, 1.58, 29.96], [-7.87, 1.34, 26.16], [-4.86, 2.43, 26.62], [-2.88, 6.61, 36.57], [-5.88, 5.61, 36.71], [-5.88, 5.61, 33.39], [-2.89, 6.61, 33.38], [-2.9, 6.66, 30.06], [-5.86, 5.56, 30.01], [-5.87, 5.6, 26.6], [-2.99, 6.76, 26.77], [-6.88, 8.61, 36.57], [-9.87, 7.61, 36.71], [-9.87, 7.6, 33.39], [-6.88, 8.6, 33.38], [-6.82, 8.58, 30.17], [-9.84, 7.57, 30.17], [-9.74, 7.57, 26.95], [-6.79, 8.62, 27.02], [-0.89, 0.62, 36.57], [-3.88, -0.37, 36.71], [-3.88, -0.38, 33.39], [-0.89, 0.62, 33.38], [-0.89, 0.62, 30.16], [-3.89, -0.4, 30.17], [-3.85, -0.51, 26.98], [-0.9, 0.79, 27.03], [-10.87, 0.62, 36.57], [-1.89, 3.62, 36.71], [-1.89, 3.61, 33.39], [-10.87, 0.62, 33.38], [-10.89, 0.65, 30.12], [-1.93, 3.65, 30.16], [-1.99, 3.69, 26.96], [-10.99, 0.72, 26.88], [-12.86, 6.61, 36.57], [-3.88, 9.6, 36.71], [-3.88, 9.6, 33.39], [-12.87, 6.61, 33.38], [-12.85, 6.61, 30.08], [-3.85, 9.64, 30.0], [-3.97, 9.89, 26.23], [-12.79, 6.66, 26.81]], "largest_force_eV_per_A": 0.068}, "notes_on_the_results": {"warnings": ["BeTe's bare levels, and so the dipole, are those of its partly filled plane, and may be far from a real surface's. So may the line-up, where the crystals hardly bond.", "LaSb has few states at its Fermi level, which its faces, strain or doping can therefore move, and it's calculated without spin–orbit coupling.", "The joined cell has rearranged, moving an atom of Be in BeTe by 1.3 Å, and another search could end elsewhere.", "Alone, the slab of BeTe has rearranged, moving an atom of Be by 2.0 Å. Its bare levels are that slab's, and the work is measured against it."]}, "run_times": ["structure search with the learned potential PET-MAD and D3 (204 atoms): 376 s on 16 vCPUs (AMD EPYC).", "r²SCAN+rVV10 potentials and edges of a bulk crystal in our DFT code (2 atoms): 4 s on 16 vCPUs (AMD EPYC).", "HSE06 band edges of a bulk crystal in our DFT code (2 atoms): 6 s on 16 vCPUs (Intel Xeon).", "r²SCAN+rVV10 relaxation of a slab in our DFT code, 5 runs (64 to 204 atoms): 89 to 1,772 s each on 16 vCPUs (AMD EPYC, Intel Xeon).", "r²SCAN+rVV10 single point of a slab in our DFT code, 2 runs (204 atoms): 731 to 1,008 s each on 60 vCPUs (Intel Xeon).", "r²SCAN+rVV10 single point of a slab in our DFT code, 3 runs (64 to 140 atoms): 236 to 419 s each on 16 vCPUs (AMD EPYC, Intel Xeon)."]}